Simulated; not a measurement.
{"formula": "Sr(OH)I·4H2O", "space_group": "P-1", "property": "orbital make-up of the electronic states", "method": {"name": "r²SCAN+rVV10, with Löwdin's projections of the states", "program": "our DFT code", "known_error": "In our tests on 61 crystals, our DFT code and VASP agreed within 0.05 eV on a centre and 1 point on a share nine times in ten, but another choice of orbitals often changes a share by 10 to 60% of itself, and typically moves a centre by 0.1 eV, or by 0.3 for an early metal's d and 0.7 for a metal's p."}, "notes": ["Our DFT code projects the states on free atoms' orbitals, made orthogonal by Löwdin's method, and our own script averages over energy, so counts and shares are approximate.", "A shell's centre is the mean energy of the middle 80% of its filled states, over all its element's atoms, and its marks are the means around their 10% and 90% points. Its count includes its share of the bonds, so a formally empty shell has one too.", "What a shell has below the lowest energy that is counted, as in the 2s bands of N, O and F, is left out, so its count can be short.", "Energies are from the valence-band top, and states are counted down to −12 eV. A shell may have gaps between its marks, so its centre is a mean and needn't be a level. Weight in a distant band can pull a mark far out, and the centre too.", "The shares of the highest filled and the lowest empty state are means over any states that are degenerate with them. Those within 0.3 eV can differ, since a flatter band nearby can outweigh that state.", "The empty d shell of Sr is projected on for the shares, and not for the counts.", "The d shell of Sr is wide enough to take in part of the neighbours' states, so its weight in the filled states can be too high.", "These states are calculated without spin–orbit coupling, which would split I 5p.", "The remaining notes are on the crystal's structure and ground state.", "The gap in r²SCAN+rVV10 is typically 20 to 30% too narrow, by our tests.", "With spin–orbit coupling a gap in r²SCAN+rVV10 is usually too narrow, so it needn't be nearer the real one than the gap without."], "caution": "Some of these results are doubtful; see the notes after them.", "values": {"filled_shells": {"O 2p": {"electrons_per_atom": 5.1, "centre_eV": -4.67, "lower_mark_eV": -8.5, "upper_mark_eV": -2.0}, "H 1s": {"electrons_per_atom": 0.4, "centre_eV": -7.61, "lower_mark_eV": -8.8, "upper_mark_eV": -4.6}, "I 5p": {"electrons_per_atom": 5.6, "centre_eV": -0.9, "lower_mark_eV": -1.7, "upper_mark_eV": -0.2}}, "shares_within_0.3_eV_of_the_valence_band_top_percent": {"I 5p": 95, "O 2p": 3, "H 1s": 1, "the rest": 1}, "shares_within_0.3_eV_of_the_conduction_band_bottom_percent": {"H 1s": 37, "O 2p": 4, "I 5p": 1, "Sr 4d": 1, "the rest": 57}, "shares_of_the_highest_filled_state_percent": {"I 5p": 96, "O 2p": 2, "the rest": 1}, "shares_of_the_lowest_empty_state_percent": {"H 1s": 36, "O 2p": 3, "Sr 4d": 1, "the rest": 60}}, "structure": {"cell": {"a": 5.931, "b": 7.709, "c": 8.035, "alpha": 89.97, "beta": 91.91, "gamma": 107.52}, "sites": [["Sr", "2i", 0.1734, 0.2833, 0.0307], ["O", "2i", 0.1395, 0.5669, 0.851], ["O", "2i", 0.1733, 0.9937, 0.8505], ["O", "2i", 0.2018, 0.8207, 0.1743], ["O", "2i", 0.4528, 0.5909, 0.1555], ["O", "2i", 0.4804, 0.1527, 0.1702], ["H", "2i", 0.0981, 0.5363, 0.7343], ["H", "2i", 0.1429, 0.8073, 0.2873], ["H", "2i", 0.1383, 0.0169, 0.735], ["H", "2i", 0.2906, 0.6717, 0.8474], ["H", "2i", 0.3111, 0.9505, 0.1684], ["H", "2i", 0.3125, 0.9443, 0.8438], ["H", "2i", 0.3625, 0.6804, 0.1632], ["H", "2i", 0.4644, 0.1731, 0.2878], ["H", "2i", 0.4855, 0.4144, 0.7311], ["I", "2i", 0.1668, 0.2848, 0.4903]], "relaxed_in": "r²SCAN+rVV10", "starting_structure": "a guess, made by putting other elements into another crystal's structure, and relaxing or resizing it with learned potentials"}, "ground_state": {"method": "r²SCAN+rVV10", "program": "our DFT code", "energy_above_hull_meV_per_atom": 0, "magnetic_order": "none"}, "notes_on_the_results": {"notes": ["The rest of the states lies in shells that aren't named, such as most elements' outer s, or in no orbital, as between the atoms. At the conduction-band bottom it is so large that the named shells are a poor description. Most metals' empty p shells aren't projected on, so their neighbours' counts and shares take in part of that weight."]}, "run_times": {"this_property": ["Our DFT code, r²SCAN+rVV10 single point with density of states, 2 runs (32 atoms, 60 k-points, 560-point k-mesh for the density of states): 36 s each on 16 vCPUs (AMD EPYC).", "Of these, the runs added for the analysis of the shells (methods run: r²SCAN+rVV10) used 9.6 vCPU-minutes.", "Of these, the runs added for the analysis of the band edges (methods run: r²SCAN+rVV10) used 9.6 vCPU-minutes.", "A calculation may also rest on runs that weren't added for it."]}}